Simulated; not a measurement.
{"property": "structure and energy of a dislocation's core", "host": "BN", "host_structure": "zinc-blende", "dislocation": "perfect screw dislocation", "burgers_vector": "1/2⟨110⟩, 2.55 Å long", "line": "⟨110⟩", "form": "another bonding, which relaxed from the start 'shuffle set, in the middle of a six-membered ring' (rings as seen along the line)", "series": "The perfect screw dislocation by host and by form, and the dislocations of c-BN.", "cell": "A periodic cell of 288 atoms, 5.1 Å long along the line, has two straight dislocations of opposite sign. Each lies 13 Å from the nearest other, and the cell was strained to cancel its mean stress, except along the line. They were begun undissociated, and the cell is too small for widely split partials.", "method": "Plane-wave PAW DFT, at 0 K, with no vibrations or spin–orbit coupling. Every run has a cutoff of 330 eV (the middle of its fade, and below the program's default for many elements) and Gaussian smearing of 0.01 eV. r²SCAN relaxed the structures, at its own lattice. The values in HSE06 and a dielectric-dependent r²SCAN hybrid (22.4% exact exchange, which is 1/ε∞ in r²SCAN) are single points on those. Each supercell's energy follows the DFT code's search for lower electronic states, magnetic ones included. Forces are under 0.005 eV/Å on a 1×1×2 k-mesh that is shifted by a quarter step. The final energies and bands are on Γ-centred meshes, of 1×1×6 in r²SCAN, and 1×1×4 in HSE06 and the dielectric-dependent r²SCAN hybrid.", "search": "Classical potentials, fitted to other crystals of this sort or to this one, relaxed 7580 starts from elasticity, some after heating. DFT relaxed 2 of their low or well-known forms. The learned potential PET-MAD then relaxed 160 random leaps from the lowest, and DFT relaxed 1 of its other forms. Only neutral, stoichiometric cells of this period were tried.", "definition": "Energies are for each Å of one dislocation, as the mean of the two. The excess is over the same atoms in the perfect crystal, and depends on this cell. The core's energy is that less the array's anisotropic elastic energy, such that a lone dipole of width d along x has 2 E_core + 2 K ln(d/b). So it depends on the choice of b as the core's radius. The excess volume is the cell's over the crystal's for the same atoms, at the crystal's length along the line.", "known_errors": "This kind of calculation missed its check against measurements. Only 4 of 11 HSE06 level depths were within a factor of 1.5 (median error 61%), and those of partials in CdTe, ZnSe and GaN, which charge each other in these cells, were 680–850% too deep. r²SCAN matched 9 of 11 imaged forms, no better than guessing, missing AlN's edge and GaN's mixed core. Two spacings in CdTe were 1% and 11% too wide. Energies and bond lengths are unchecked. For the lowest forms of 12 partials and Lomer dislocations, a cell with 1.8 times the atoms changed the core's energy by 0.005 eV/Å (2%) on average, and the array's HSE06 gap by 0.05 eV (5%). Split and metallic cores can change several times as much. In 19 random cases, twice as many leaps from another seed found a lower form twice, by up to 0.015 eV/Å (4%), and once missed the first search's, by 0.07 eV/Å (12%). In 58 tests of r²SCAN, PBEsol and RPBE on small cells, these settings gave forces within 0.5% of those at 600 eV with the default cores.", "excess_energy_eV_per_ang": {"r²SCAN": 2.619, "HSE06": 2.691, "dielectric-dependent r²SCAN hybrid": 2.731}, "agreement": "They span 0.112 eV/Å, or 4% of their mean size.", "in_r²SCAN": {"core_energy_eV_per_ang": 1.299, "elastic_energy_eV_per_ang": 1.32, "prefactor_K_eV_per_ang": 1.261, "excess_volume_ang3_per_ang": 1.7, "crystal": {"lattice_ang": {"a": 3.61}, "stiffness_GPa": {"C11": 824, "C12": 175, "C44": 468}}}, "forms": {"starts_that_gave_no_form_of_their_own": {"glide set, reconstructed with a double period": "It became like the form: another bonding, which relaxed from the start 'shuffle set, in the middle of a six-membered ring' (rings as seen along the line)."}}, "Kohn_Sham_levels": {"about": "In eV above the perfect crystal's valence edge, as the potential at the atoms farthest from the cores places it, and at the mesh's k-points. Each lowest_empty_level includes any fall that r²SCAN finds on a mesh with 3×3 points across the line, which catches valleys away from Γ. They include the shifts from the array's strain. Where has_gap is false, bands overlap or are partly filled. bands has up to four filled and four empty ones that reach into the gap (in a magnetic cell each is one spin's), each as its lowest and highest level, its filling, and at its end nearest mid-gap its shares within 2.3 bonds of each core (where an even spread gives 0.11).", "r²SCAN": {"crystal's_gap": 5.0, "highest_filled_level": 1.66, "lowest_empty_level": 3.68, "has_gap": true}, "HSE06": {"crystal's_gap": 5.79, "highest_filled_level": 1.71, "lowest_empty_level": 4.51, "has_gap": true, "bands": [[-0.29, 0.09, 1.0, 0.08, 0.09], [-0.22, 0.12, 1.0, 0.08, 0.08], [-0.19, 1.7, 1.0, 0.47, 0.48], [-0.19, 1.71, 1.0, 0.48, 0.47], [4.52, 6.45, 0.0, 0.19, 0.69], [4.53, 6.45, 0.0, 0.7, 0.18], [5.68, 6.46, 0.0, 0.12, 0.11]]}, "dielectric-dependent r²SCAN hybrid": {"crystal's_gap": 6.68, "highest_filled_level": 1.71, "lowest_empty_level": 5.37, "has_gap": true}}, "structure_in_r²SCAN": {"about": "z is along the line, and y normal to {111}. The atoms nearest to a core are given as element, x, y and z in Å from its middle, and Löwdin charge in e (less the cell's mean). Atoms count as bonded within 1.2 times the crystal's bond, and like ones that share no unlike neighbour within 1.22 times their covalent radii's sum and 1.4 bonds (1.5 if both lack a neighbour).", "cell_ang": [[13.57, -12.54, 1.28], [13.17, 12.54, -1.28], [0.0, 0.0, 5.11]], "one of the two cores": {"period_ang": 2.55, "in_5.11_ang_of_line": {"rings_of_3_4_5_or_7_atoms": {}, "atoms_without_their_four_usual_neighbours": {"B bonded to 3 N": 2, "N bonded to 3 B": 2}}, "shortest_and_longest_bonds_ang": {"B–N": [1.35, 1.72]}, "least_and_greatest_bond_angle_deg": [99, 122], "least_and_greatest_Voronoi_volume_percent_over_the_crystal's": [-1.1, 11.2], "atoms": ["N 0.54 -0.38 3.58 -0.42", "N 0.54 -0.38 1.03 -0.42", "B -0.56 0.39 3.59 0.40", "B -0.56 0.39 1.03 0.40", "B 1.90 0.20 3.82 0.40", "B 1.90 0.20 1.27 0.40", "B 0.48 -1.85 3.35 0.40", "B 0.48 -1.85 0.80 0.40", "N -1.91 -0.20 3.85 -0.39", "N -1.91 -0.20 1.30 -0.39", "N -0.48 1.87 0.77 -0.39", "N -0.48 1.87 3.32 -0.39", "N 1.82 1.78 1.60 -0.39", "N 1.82 1.78 4.15 -0.39", "N -1.04 -2.33 0.46 -0.39", "N -1.04 -2.33 3.02 -0.39", "B -1.82 -1.79 1.58 0.39", "B -1.82 -1.79 4.13 0.39", "B 1.04 2.34 3.04 0.39", "B 1.04 2.34 0.48 0.39", "N 2.68 -0.31 5.04 -0.38", "N 2.68 -0.31 2.49 -0.38", "B -2.69 0.33 5.05 0.39", "B -2.69 0.33 2.50 0.39", "N 1.23 -2.41 2.13 -0.38", "N 1.23 -2.41 4.68 -0.38", "B -1.24 2.42 2.12 0.39", "B -1.24 2.42 4.67 0.39"]}}, "run_times": ["r²SCAN relaxations of a clean dipole's atoms and cell, in the DFT code, 3 runs (288 atoms): 181 to 228 s each on 8 vCPUs (AMD EPYC).", "r²SCAN band edges of a clean dipole, in the DFT code, 2 runs (288 atoms): 14 to 17 s each on 16 vCPUs (AMD EPYC).", "r²SCAN band edges of a clean dipole, in the DFT code (288 atoms): 14 s on one H200.", "r²SCAN single point of a clean dipole, with a search for lower electronic states, in the DFT code (288 atoms): 118 s on 8 vCPUs (AMD EPYC).", "HSE06 single point of a clean dipole, with a search for lower electronic states, in the DFT code (288 atoms): 15 s on one H200.", "dielectric-dependent r²SCAN hybrid single point of a clean dipole, with a search for lower electronic states, in the DFT code (288 atoms): 26 s on one H200.", "a search for other forms of the cores, with the learned potential PET-MAD (288 atoms): 564 s on 16 vCPUs (Intel Xeon).", "r²SCAN single point of the perfect supercell, with a search for lower electronic states, in the DFT code (288 atoms): 103 s on 8 vCPUs (AMD EPYC).", "HSE06 single point of the perfect supercell, with a search for lower electronic states, in the DFT code (288 atoms): 18 s on one H200.", "dielectric-dependent r²SCAN hybrid single point of the perfect supercell, with a search for lower electronic states, in the DFT code (288 atoms): 24 s on one H200."]}